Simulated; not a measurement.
{"property": "segregation of a dopant, solute or vacancy to a planar fault", "host": "ZnTe", "host_structure": "zinc-blende", "fault": "coherent twin boundary on (1 1 1)", "guest": "Hg on a site of Zn, neutral", "series": ["Guests on sites of Zn at the coherent twin boundary on (1 1 1) in zinc-blende ZnTe"], "definition": "A segregation energy is that of the cell with the guest at a site, less that with it at the reference, 8.4 Å from the fault's middle. A negative one means that the fault binds the guest. The twin is a rotated one, which keeps the crystal's polarity. The record is for this charge alone, which needn't be the stable one.", "method": "r²SCAN, with plane waves and PAW, in a fixed periodic cell of 240 sites, in which the faults lie 18 Å apart and the guest 15.0 Å from its images. The learned potential PET-MAD, which knows no charge, relaxed 20 starts, with the guest or its neighbours pushed off each site. r²SCAN relaxed every atom, from each ideal site, shaken and without symmetry. The plane waves faded out smoothly about a cutoff of 390 eV, with Gaussian smearing of 0.01 eV, and energies are taken to zero width. The k-mesh was 2×2×1, shifted off Γ. The DFT code's search for lower electronic states ran on each final structure, and included magnetic ones. HSE06 and PBEsol repeated the main sites as single points on r²SCAN's structures, at 330 and 330 eV. The structures were scaled by 0.992 for PBEsol, which brings the pure host to that functional's own volume. There is no spin–orbit coupling, and no vibration or temperature. Neighbours are listed out to 3.23 Å, or to 1.22 times the nearest one's distance if that is more.", "known_errors": "No segregation energy has been checked against a measurement. Wider or longer cells moved ten guests' energies by 0.003 eV (3%) on average, and at most by 0.019. A search with about three times the starts, and harder shakes, changed one of 32 cases drawn at random by over 0.01 eV: an interstitial H, by 0.08. None of those guests had a lone pair.", "segregation_energy_on_the_site_nearest_the_fault's_middle_eV": {"r2SCAN": -0.015, "HSE06": -0.012, "PBEsol": -0.014}, "agreement": "The methods agree on the sign. They span 0.003, or 22% of their mean size.", "sites": [{"height_ang": -1.33, "segregation_energy_eV": {"r2SCAN": -0.015, "HSE06": -0.012, "PBEsol": -0.014}, "r2SCAN": {"without_the_guest": {"stacking": "hexagonal", "neighbours_ang": "3 Te at 2.649, 1 Te at 2.657", "bader_charge_e": 0.61}, "neighbours_ang": "4 Te at 2.805", "move_off_the_site_ang": 0.01, "bader_charge_e": 0.16, "gap_on_a_mesh_that_misses_the_band_edges_eV": 2.33}}, {"height_ang": 2.22, "segregation_energy_eV": {"r2SCAN": -0.001, "HSE06": 0.001, "PBEsol": 0.001}, "r2SCAN": {"without_the_guest": {"stacking": "cubic", "neighbours_ang": "4 Te at 2.648", "bader_charge_e": 0.61}, "neighbours_ang": "1 Te at 2.796, 3 Te at 2.807", "move_off_the_site_ang": 0.02, "bader_charge_e": 0.17, "gap_on_a_mesh_that_misses_the_band_edges_eV": 2.31}}, {"height_ang": -4.86, "segregation_energy_eV": {"r2SCAN": 0.002}, "r2SCAN": {"without_the_guest": {"stacking": "cubic", "neighbours_ang": "4 Te at 2.648", "bader_charge_e": 0.61}, "neighbours_ang": "4 Te at 2.801", "move_off_the_site_ang": 0.0, "bader_charge_e": 0.16, "gap_on_a_mesh_that_misses_the_band_edges_eV": 2.34}}, {"height_ang": 5.74, "segregation_energy_eV": {"r2SCAN": 0.0}, "r2SCAN": {"without_the_guest": {"stacking": "cubic", "neighbours_ang": "4 Te at 2.648", "bader_charge_e": 0.61}, "neighbours_ang": "4 Te at 2.802", "move_off_the_site_ang": 0.0, "bader_charge_e": 0.16, "gap_on_a_mesh_that_misses_the_band_edges_eV": 2.34}}, {"height_ang": -8.39, "role": "the reference", "stands_at_eV": 0.0, "r2SCAN": {"without_the_guest": {"stacking": "cubic", "neighbours_ang": "4 Te at 2.648", "bader_charge_e": 0.61}, "neighbours_ang": "4 Te at 2.802", "move_off_the_site_ang": 0.0, "bader_charge_e": 0.16, "gap_on_a_mesh_that_misses_the_band_edges_eV": 2.34}}], "change_in_the_fault's_energy_for_each_percent_of_those_sites_mJ_per_m2": {"about": "It's an estimate for dilute guests spread at random, with no segregation. One part sums the energies on the 3 atomic planes of Zn nearest the fault, and is uncertain by about 0.1, from the reference alone. The other is from the fault's own stress, as each per cent changes the lattice by +0.072%, taken as alike along all axes.", "r2SCAN": 0.0, "its_parts": {"from_the_sites": -0.1, "from_the_lattice": 0.1}}, "relaxation_volume_at_the_reference_from_the_cell's_pressure_r2SCAN_ang3": 12.3, "clean_fault_r2SCAN": {"energy_mJ_per_m2": 10.8, "expansion_along_the_normal_ang": 0.017, "volume_for_each_site_ang3": 28.6}, "perfect_crystal_r2SCAN": {"space_group": "F-43m (216)", "unstrained_cell_to_which_the_indices_refer": {"a_ang": 6.114, "b_ang": 6.114, "c_ang": 6.114, "alpha": 90.0, "beta": 90.0, "gamma": 90.0}, "bulk_modulus_at_fixed_shape_and_sites_GPa": 50, "unstrained_gap_eV": 1.8}, "structures_r2SCAN": {"about": "The atoms are those nearest the guest, in Å from it, with z along the fault's normal.", "cell_ang": [[12.97, -7.488, 0.0], [0.0, 14.977, 0.0], [0.0, 0.0, 35.335]], "at_a_height_of_-1.33_ang": ["Hg 0.000 0.000 0.000", "Te 2.286 1.320 -0.948", "Te 0.000 -2.639 -0.948", "Te -2.286 1.320 -0.947", "Te -0.001 0.000 2.808", "Zn 4.363 0.003 -0.004", "Zn 2.179 -3.780 -0.004", "Zn 2.185 3.778 -0.004", "Zn -2.179 -3.781 -0.004", "Zn -4.364 0.003 -0.005", "Zn -2.185 3.778 -0.004", "Zn 2.184 1.261 3.574", "Zn -0.001 -2.523 3.574", "Zn -2.186 1.261 3.574", "Zn 2.182 1.260 -3.581", "Zn 0.000 -2.519 -3.581", "Zn -2.182 1.260 -3.580"], "at_the_reference": ["Hg 0.000 0.000 0.000", "Te 0.000 0.000 2.802", "Te 2.286 1.320 -0.940", "Te 0.000 -2.640 -0.940", "Te -2.286 1.320 -0.940", "Zn 2.182 3.778 -0.001", "Zn 4.363 0.000 -0.001", "Zn -2.181 -3.779 -0.001", "Zn 2.181 -3.778 -0.001", "Zn -4.363 0.000 -0.001", "Zn -2.182 3.779 -0.001", "Zn -2.185 -1.261 3.565", "Zn 2.185 -1.261 3.564", "Zn 0.000 2.523 3.565", "Zn -2.182 1.260 -3.573", "Zn 2.182 1.260 -3.574", "Zn 0.000 -2.520 -3.574"]}, "run_times": ["r²SCAN relaxation of the perfect crystal, in the DFT code (2 atoms): 9 s on 8 vCPUs (AMD EPYC).", "r²SCAN relaxation of a fault, with single points of it and of the perfect crystal, in the DFT code (20 atoms): 104 s on 16 vCPUs (Intel Xeon).", "a search of a guest's sites and forms on the learned potential PET-MAD (240 atoms): 86 s on 16 vCPUs (Intel Xeon).", "r²SCAN runs of the wide cell without a guest, in the DFT code, 2 runs (240 atoms): 125 to 395 s each on 16 vCPUs (AMD EPYC, AMD EPYC 9755).", "r²SCAN relaxation and single point of a guest at one site, in the DFT code, 4 runs (240 atoms): 930 to 1,657 s each on 16 vCPUs (AMD EPYC, Intel Xeon).", "r²SCAN relaxation and single point of a guest at one site, in the DFT code (240 atoms): 595 s on 32 vCPUs (AMD EPYC).", "HSE06 single points on r²SCAN's structures, in the DFT code (240 atoms): 137 s on one H100.", "PBEsol search for the perfect crystal's volume, in the DFT code (2 atoms): 5 s on 8 vCPUs (AMD EPYC).", "PBEsol single points on r²SCAN's structures, in the DFT code, 3 runs (240 atoms): 508 to 620 s each on 16 vCPUs (AMD EPYC 9755)."]}